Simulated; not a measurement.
{"material": "I-43d Th₃Sb₄(110) on F-43m GaP(110)", "family": "junctions of semiconductors and insulators", "design": {"substrate": "GaP", "film": "Th3Sb4", "fit": 1}, "method": "One abrupt interface between two stoichiometric slabs in vacuum, at 0 K, with the film strained to the substrate. Each crystal was relaxed beforehand in r²SCAN+rVV10 in VASP. The learned potential PET-MAD ranked its faces and endings, and with D3 chose the arrangement, and but for a ferromagnet set the film's thinning and inner displacements and each slab's far face, which DFT holds as they are. r²SCAN+rVV10 in our DFT code (PAW, 480 eV, dipole correction) relaxed up to 6 Å on each side of the interface, and the same atoms of each slab alone, for up to three pairs of endings. The values are those of the pair with the highest work of separation less what its two cuts cost in the potential. Band edges are those of the unstrained bulk crystals in HSE06, plus any spin–orbit shift from r²SCAN in VASP, lined up by the atoms' potentials in each slab's middle, and followed to the interface along any field there.", "check_against_measurements": {"summary": "The valence offsets were compared with published measurements on 103 pairs, whatever face was measured, and the conduction offsets on 40, many of them derived from measured gaps. They were 0.91 and 0.93 eV off (root mean square). Half of the valence offsets were within 0.38 eV, but 19 missed by over 1 eV, and the worst by 3.9 eV. Sorted afterwards, those with a face that is said to be made neutral by a partly filled plane, or with a warning of a field, did no better than predicting no change, and those with a gap of over 6 eV were about 1.2 eV off. The work and the dipole are unchecked. About a fifth of the library was added after this comparison: most of its magnets, ordered alloys and semimetals, every crystal of over 24 atoms, and those with Pr, Nd or a noble gas.", "properties": {"valence offset": {"bar": "missed, with a mean error in a change of 0.92 eV, against a bar of 0.35 and 1.76 for predicting no change", "least_change_taken_as_resolved": "0.95 eV"}, "conduction offset": {"bar": "missed, with a mean error in a change of 0.70 eV, against a bar of 0.35 and 1.42 for predicting no change", "least_change_taken_as_resolved": "0.95 eV"}}}, "known_limit": "An outer plane is only partly filled on Th₃Sb₄(110) (which keeps Sb of a plane of Sb₂). Such a face's bare levels may be far from a real surface's, and so may the line-up where the crystals hardly bond. The comparison with measurements didn't count these among its partly filled polar planes. Our DFT code often warns that a k-mesh, which is shifted off Γ, lacks the crystal's symmetry. For 107 bulk crystals with that warning, the HSE06 gaps were within 0.1 eV of VASP's. Its effect on the slabs is untested.", "warnings": ["Nothing tests whether the two crystals would react, or whether this interface could be grown. Other faces, endings or oxygen contents can give very different values."], "caution": "Some of these results are doubtful; see the notes after them.", "substrate": {"formula": "GaP", "space_group": "F-43m", "lattice_lengths_A": [5.434, 5.434, 5.434], "face": "(110)", "cells_in_the_ending": 1, "outer_planes_before_relaxing": "GaP, GaP at 1.9 Å", "hse06_gap_eV": 2.21, "spin_orbit_coupling_included": true, "bare_ionisation_energy_eV": 5.75, "bare_electron_affinity_eV": 3.53}, "film": {"formula": "Th3Sb4", "space_group": "I-43d", "lattice_lengths_A": [9.432, 9.432, 9.432], "face": "(110)", "cells_in_the_ending": 1, "outer_planes_before_relaxing": "Sb, ThSb at 0.9 Å, Th at 1.7 Å, ThSb at 2.4 Å", "hse06_gap_eV": 0.14, "spin_orbit_coupling_included": true, "bare_ionisation_energy_eV": 4.59, "bare_electron_affinity_eV": 4.45}, "fit": "2 cells of Th₃Sb₄(110) on 6 of GaP(110), with [001] along [1-1-1], in 125.3 Å² and 218 atoms; the film is strained by −0.2% and −0.2% in the plane and +0.4% along its normal", "values": {"valence_offset_eV": 0.68, "conduction_offset_eV": -1.4, "work_of_separation_J_per_m2": 1.05, "shortest_distance_across_A": 2.49, "interface_dipole_eV": -0.47, "alignment": "straddling (type I), with the lower conduction edge in Th₃Sb₄ and the higher valence edge in Th₃Sb₄"}, "standard_errors": {}, "definitions": {"valence_offset_eV": "The film's valence edge less the substrate's.", "conduction_offset_eV": "The film's conduction edge less the substrate's.", "work_of_separation_J_per_m2": "The energy to part the interface into two relaxed slabs, with the film still strained.", "shortest_distance_across_A": "The shortest distance between an atom of the substrate and one of the film.", "interface_dipole_eV": "How far joining raises the film's levels against the substrate's, from where a common vacuum level puts them."}, "search": ["the learned potential PET-MAD, with D3's dispersion, relaxed 32 placings, and has a work of separation of 1.03 J/m² for this one", "GaP ends, before relaxing and in one cell of its face, in GaP, GaP at 1.9 Å", "Th₃Sb₄ ends, before relaxing and in one cell of its face, in Sb, ThSb at 0.9 Å, Th at 1.7 Å, ThSb at 2.4 Å"], "other_endings": [], "bonding": "shortest distance across 2.49 Å (Sb–P, the film's atom first); contacts within 1.17 times their covalent radii and 0.7 Å of both atoms' shortest: Sb–P 1.6 per nm² at 2.49–2.54 Å, Sb–Ga 2.4 per nm² at 2.72–2.79 Å, Th–Ga 2.4 per nm² at 2.84–3.25 Å, Th–P 4.0 per nm² at 2.94–3.48 Å", "structure": {"cell_A": [[7.685, 5.434, 0.0], [-7.685, 10.869, 0.0], [0.0, 0.0, 56.0]], "symbols": "Ga P Ga P Ga P Ga P Ga P Ga P Ga P Ga P Ga P Ga P Ga P Ga P Ga P Ga P Ga P Ga P Ga P Ga P Ga P Ga P Ga P Ga P Ga P Ga P Ga P Ga P Ga P Ga P Ga P Ga P Ga P Ga P Ga P Ga P Ga P Ga P Ga P Ga P Ga P Ga P Ga P Ga P Ga P Ga P Ga P Ga P Ga P Ga P Ga P Ga P Ga P Ga P Ga P Ga P Ga P Ga P Ga P Ga P Ga P Ga P Sb Th Sb Th Sb Th Sb Sb Th Sb Th Sb Th Sb Sb Th Sb Th Sb Th Sb Sb Th Sb Th Sb Th Sb Sb Th Sb Th Sb Th Sb Sb Th Sb Th Sb Th Sb Sb Th Sb Th Sb Th Sb Sb Th Sb Th Sb Th Sb Sb Th Sb Th Sb Th Sb Sb Th Sb Th Sb Th Sb Sb Th Sb Th Sb Th Sb Sb Th Sb Th Sb Th Sb Sb Th Sb Th Sb Th Sb Sb Th Sb Th Sb Th Sb", "substrate_atoms": 120, "positions_from_the_learned_potential_A": [[-1.93, 7.77, 7.48], [-3.85, 6.64, 6.88], [-3.84, 5.44, 8.93], [-1.92, 9.51, 9.02], [-1.92, 8.14, 10.95], [-3.84, 6.77, 10.91], [-3.84, 5.43, 12.85], [-1.92, 9.51, 12.85], [-1.92, 8.15, 14.77], [-3.84, 6.79, 14.77], [-3.84, 5.43, 16.69], [-1.92, 9.51, 16.69], [-1.92, 8.15, 18.61], [-3.84, 6.79, 18.61], [-3.83, 5.46, 20.56], [-1.88, 9.47, 20.58], [-1.94, 8.23, 22.61], [-3.81, 6.81, 22.52], [-3.8, 5.53, 24.54], [-2.05, 9.56, 24.67], [-1.93, 13.21, 7.48], [-3.85, 12.07, 6.88], [-3.84, 10.87, 8.93], [5.76, 4.08, 9.02], [-1.92, 13.57, 10.95], [-3.84, 12.2, 10.91], [-3.84, 10.87, 12.85], [-1.92, 14.94, 12.85], [-1.92, 13.59, 14.77], [-3.84, 12.23, 14.77], [-3.84, 10.87, 16.69], [-1.92, 14.94, 16.69], [-1.92, 13.59, 18.61], [-3.84, 12.23, 18.61], [-3.81, 10.8, 20.47], [-1.9, 14.93, 20.55], [-1.94, 13.62, 22.52], [-3.81, 12.22, 22.32], [-3.93, 10.98, 24.27], [-1.98, 14.82, 24.63], [1.92, 2.34, 7.48], [-0.01, 1.2, 6.88], [-0.0, 0.0, 8.93], [1.92, 4.08, 9.02], [1.92, 2.7, 10.95], [-0.0, 1.34, 10.91], [0.0, 0.0, 12.85], [1.92, 4.08, 12.85], [1.92, 2.72, 14.77], [0.0, 1.36, 14.77], [0.0, 0.0, 16.69], [1.92, 4.08, 16.69], [1.92, 2.72, 18.61], [0.0, 1.36, 18.61], [-7.67, 10.86, 20.52], [1.87, 4.1, 20.48], [1.96, 2.63, 22.28], [-0.01, 1.32, 22.49], [0.01, 16.01, 24.22], [2.08, 4.04, 24.16], [1.92, 7.77, 7.48], [-0.01, 6.64, 6.88], [-0.0, 5.44, 8.93], [1.92, 9.51, 9.02], [1.92, 8.14, 10.95], [-0.0, 6.77, 10.91], [0.0, 5.43, 12.85], [1.92, 9.51, 12.85], [1.92, 8.15, 14.77], [0.0, 6.79, 14.77], [0.0, 5.43, 16.69], [1.92, 9.51, 16.69], [1.92, 8.15, 18.61], [-0.0, 6.79, 18.61], [-0.04, 5.51, 20.59], [1.9, 9.54, 20.49], [1.87, 8.15, 22.36], [-0.03, 6.78, 22.64], [-0.05, 5.11, 24.38], [1.95, 9.61, 24.14], [1.92, 13.21, 7.48], [-0.01, 12.07, 6.88], [-0.0, 10.87, 8.93], [-5.77, 9.51, 9.02], [1.92, 13.57, 10.95], [-0.0, 12.2, 10.91], [0.0, 10.87, 12.85], [-5.76, 9.51, 12.85], [1.92, 13.59, 14.77], [0.0, 12.23, 14.77], [0.0, 10.87, 16.69], [-5.76, 9.51, 16.69], [1.92, 13.59, 18.61], [0.0, 12.23, 18.61], [-0.02, 10.9, 20.55], [-5.76, 9.49, 20.55], [1.93, 13.56, 22.48], [-0.03, 12.24, 22.51], [-0.05, 10.86, 24.44], [-5.7, 9.43, 24.47], [5.76, 7.77, 7.48], [3.84, 6.64, 6.88], [3.84, 5.44, 8.93], [-1.92, 4.08, 9.02], [5.77, 8.14, 10.95], [3.84, 6.77, 10.91], [3.84, 5.43, 12.85], [-1.92, 4.08, 12.85], [-1.92, 2.72, 14.77], [3.84, 6.79, 14.77], [3.84, 5.43, 16.69], [-1.92, 4.08, 16.69], [-1.92, 2.72, 18.61], [3.84, 6.79, 18.61], [3.85, 5.36, 20.43], [-1.91, 4.1, 20.53], [-1.92, 2.73, 22.43], [3.84, 6.86, 22.2], [4.01, 5.51, 23.99], [-2.02, 3.86, 24.46], [-0.53, 13.44, 49.12], [-3.18, 6.62, 48.06], [-5.35, 12.52, 48.22], [1.32, 6.97, 47.29], [-3.06, 9.71, 47.12], [-0.24, 11.16, 46.8], [-1.45, 13.96, 45.7], [2.38, 4.41, 45.72], [-4.12, 12.25, 45.06], [0.56, 8.63, 44.73], [-2.67, 8.32, 44.2], [-1.36, 11.28, 43.56], [0.7, 5.59, 43.32], [3.13, 3.43, 42.49], [-4.55, 10.22, 42.48], [0.7, 9.66, 41.66], [-1.36, 7.21, 41.41], [-2.66, 12.38, 40.81], [0.57, 12.63, 40.22], [-4.1, 8.3, 39.97], [-5.3, 11.32, 39.15], [-1.46, 9.96, 39.13], [-0.26, 6.95, 38.31], [4.42, 3.12, 38.06], [1.18, 11.02, 37.47], [-5.2, 8.56, 36.87], [-3.14, 11.02, 36.62], [-0.71, 8.86, 35.8], [-0.71, 12.94, 35.79], [-3.14, 6.94, 34.96], [2.49, 1.77, 34.72], [1.19, 6.95, 34.12], [-3.27, 9.92, 33.52], [-0.26, 11.02, 33.28], [-1.46, 14.03, 32.45], [2.39, 4.52, 32.44], [-4.1, 12.38, 31.61], [0.56, 8.6, 31.45], [-2.69, 8.37, 30.74], [-1.37, 11.37, 30.09], [0.65, 5.67, 30.03], [3.17, 3.46, 29.33], [-4.54, 10.32, 28.74], [0.73, 9.63, 28.41], [-1.36, 7.25, 28.03], [-2.51, 12.64, 27.34], [0.57, 12.35, 26.62], [-4.06, 8.1, 26.51], [2.42, 2.06, 25.74], [-0.53, 5.28, 49.12], [4.5, 3.9, 48.06], [2.33, 9.8, 48.22], [-6.37, 9.69, 47.29], [4.62, 6.99, 47.12], [-0.24, 3.01, 46.8], [-1.45, 5.81, 45.7], [2.38, 12.56, 45.72], [3.57, 9.53, 45.06], [0.56, 0.48, 44.73], [5.02, 5.6, 44.2], [-1.36, 3.13, 43.56], [0.7, 13.74, 43.32], [3.13, 11.58, 42.49], [3.13, 7.5, 42.48], [0.7, 1.51, 41.66], [6.33, 4.49, 41.41], [-2.66, 4.23, 40.81], [0.57, 4.48, 40.22], [3.58, 5.59, 39.97], [2.39, 8.6, 39.15], [6.23, 7.24, 39.13], [-0.26, 15.1, 38.31], [-3.27, 5.84, 38.06], [1.18, 2.87, 37.47], [2.49, 5.85, 36.87], [4.54, 8.3, 36.62], [6.98, 6.14, 35.8], [-0.71, 4.78, 35.79], [4.54, 4.22, 34.96], [2.49, 9.92, 34.72], [-6.5, 9.66, 34.12], [4.42, 7.2, 33.52], [-0.26, 2.87, 33.28], [-1.46, 5.88, 32.45], [2.39, 12.67, 32.44], [3.58, 9.67, 31.61], [-7.06, 11.28, 31.41], [5.08, 5.64, 30.8], [-1.38, 3.19, 30.13], [0.74, 13.8, 29.83], [3.12, 11.61, 29.12], [3.12, 7.48, 29.12], [0.76, 1.66, 28.4], [6.41, 4.67, 28.03], [-2.74, 4.22, 27.32], [0.37, 4.68, 27.04], [3.45, 5.19, 26.81], [2.33, 8.13, 26.11]], "relaxed_positions_A": [[-1.93, 7.77, 7.48], [-3.85, 6.64, 6.88], [-3.84, 5.44, 8.93], [-1.92, 9.51, 9.02], [-1.92, 8.14, 10.95], [-3.84, 6.77, 10.91], [-3.84, 5.43, 12.85], [-1.92, 9.51, 12.85], [-1.92, 8.15, 14.77], [-3.84, 6.79, 14.77], [-3.84, 5.43, 16.69], [-1.92, 9.51, 16.69], [-1.92, 8.15, 18.61], [-3.84, 6.79, 18.61], [-3.83, 5.45, 20.57], [-1.88, 9.47, 20.58], [-1.95, 8.25, 22.62], [-3.8, 6.81, 22.52], [-3.8, 5.59, 24.57], [-2.07, 9.61, 24.66], [-1.93, 13.21, 7.48], [-3.85, 12.07, 6.88], [-3.84, 10.87, 8.93], [5.76, 4.08, 9.02], [-1.92, 13.57, 10.95], [-3.84, 12.2, 10.91], [-3.84, 10.87, 12.85], [-1.92, 14.94, 12.85], [-1.92, 13.59, 14.77], [-3.84, 12.23, 14.77], [-3.84, 10.87, 16.69], [-1.92, 14.94, 16.69], [-1.92, 13.59, 18.61], [-3.84, 12.23, 18.61], [-3.82, 10.79, 20.47], [-1.93, 14.92, 20.55], [-1.97, 13.62, 22.53], [-3.84, 12.22, 22.29], [-3.98, 11.01, 24.24], [-2.04, 14.72, 24.68], [1.92, 2.34, 7.48], [-0.01, 1.2, 6.88], [-0.0, 0.0, 8.93], [1.92, 4.08, 9.02], [1.92, 2.7, 10.95], [-0.0, 1.34, 10.91], [0.0, 0.0, 12.85], [1.92, 4.08, 12.85], [1.92, 2.72, 14.77], [0.0, 1.36, 14.77], [0.0, 0.0, 16.69], [1.92, 4.08, 16.69], [1.92, 2.72, 18.61], [0.0, 1.36, 18.61], [-7.7, 10.85, 20.53], [1.86, 4.1, 20.48], [1.9, 2.61, 22.26], [-0.05, 1.28, 22.53], [-0.06, 15.93, 24.26], [2.07, 3.98, 24.12], [1.92, 7.77, 7.48], [-0.01, 6.64, 6.88], [-0.0, 5.44, 8.93], [1.92, 9.51, 9.02], [1.92, 8.14, 10.95], [-0.0, 6.77, 10.91], [0.0, 5.43, 12.85], [1.92, 9.51, 12.85], [1.92, 8.15, 14.77], [0.0, 6.79, 14.77], [0.0, 5.43, 16.69], [1.92, 9.51, 16.69], [1.92, 8.15, 18.61], [0.0, 6.79, 18.61], [-0.05, 5.5, 20.61], [1.9, 9.54, 20.5], [1.88, 8.15, 22.4], [-0.03, 6.79, 22.65], [-0.02, 5.09, 24.4], [1.95, 9.66, 24.15], [1.92, 13.21, 7.48], [-0.01, 12.07, 6.88], [-0.0, 10.87, 8.93], [-5.77, 9.51, 9.02], [1.92, 13.57, 10.95], [-0.0, 12.2, 10.91], [0.0, 10.87, 12.85], [-5.76, 9.51, 12.85], [1.92, 13.59, 14.77], [0.0, 12.23, 14.77], [0.0, 10.87, 16.69], [-5.76, 9.51, 16.69], [1.92, 13.59, 18.61], [0.0, 12.23, 18.61], [-0.02, 10.9, 20.56], [-5.77, 9.48, 20.55], [1.94, 13.55, 22.5], [-0.04, 12.25, 22.51], [-0.04, 10.89, 24.46], [-5.7, 9.42, 24.48], [5.76, 7.77, 7.48], [3.84, 6.64, 6.88], [3.84, 5.44, 8.93], [-1.92, 4.08, 9.02], [5.77, 8.14, 10.95], [3.84, 6.77, 10.91], [3.84, 5.43, 12.85], [-1.92, 4.08, 12.85], [-1.92, 2.72, 14.77], [3.84, 6.79, 14.77], [3.84, 5.43, 16.69], [-1.92, 4.08, 16.69], [-1.92, 2.72, 18.61], [3.84, 6.79, 18.61], [3.84, 5.38, 20.46], [-1.91, 4.08, 20.56], [-1.96, 2.72, 22.5], [3.82, 6.83, 22.26], [3.92, 5.56, 24.14], [-2.02, 3.89, 24.53], [-0.44, 13.58, 49.2], [-3.1, 6.76, 48.14], [-5.27, 12.66, 48.3], [1.41, 7.11, 47.37], [-2.98, 9.85, 47.2], [-0.15, 11.3, 46.88], [-1.36, 14.1, 45.78], [2.46, 4.55, 45.8], [-4.03, 12.39, 45.14], [0.64, 8.77, 44.81], [-2.58, 8.46, 44.28], [-1.27, 11.42, 43.64], [0.79, 5.73, 43.4], [3.22, 3.57, 42.57], [-4.46, 10.36, 42.56], [0.79, 9.8, 41.74], [-1.27, 7.35, 41.49], [-2.57, 12.52, 40.89], [0.66, 12.78, 40.3], [-4.02, 8.44, 40.05], [-5.21, 11.46, 39.23], [-1.37, 10.1, 39.21], [-0.17, 7.09, 38.39], [4.5, 3.27, 38.14], [1.27, 11.16, 37.55], [-5.11, 8.7, 36.95], [-3.06, 11.16, 36.7], [-0.62, 9.0, 35.88], [-0.62, 13.08, 35.87], [-3.06, 7.08, 35.04], [2.57, 1.91, 34.8], [1.27, 7.09, 34.2], [-3.18, 10.06, 33.6], [-0.17, 11.16, 33.36], [-1.37, 14.18, 32.53], [2.47, 4.66, 32.52], [-4.01, 12.52, 31.69], [0.61, 8.72, 31.52], [-2.64, 8.51, 30.78], [-1.34, 11.5, 30.13], [0.71, 5.82, 30.09], [3.31, 3.59, 29.36], [-4.5, 10.44, 28.71], [0.81, 9.73, 28.5], [-1.3, 7.42, 28.05], [-2.42, 12.88, 27.25], [0.61, 12.35, 26.65], [-4.02, 8.12, 26.53], [2.41, 2.07, 25.76], [-0.44, 5.43, 49.2], [4.59, 4.04, 48.14], [2.42, 9.94, 48.3], [-6.28, 9.83, 47.37], [4.71, 7.13, 47.2], [-0.15, 3.15, 46.88], [-1.36, 5.95, 45.78], [2.46, 12.7, 45.8], [3.65, 9.67, 45.14], [0.64, 0.62, 44.81], [5.11, 5.74, 44.28], [-1.27, 3.27, 43.64], [0.79, 13.88, 43.4], [3.22, 11.72, 42.57], [3.22, 7.64, 42.56], [0.79, 1.65, 41.74], [6.42, 4.63, 41.49], [-2.57, 4.37, 40.89], [0.66, 4.62, 40.3], [3.67, 5.73, 40.05], [2.47, 8.74, 39.23], [6.32, 7.38, 39.21], [-0.17, 15.24, 38.39], [-3.18, 5.98, 38.14], [1.27, 3.01, 37.55], [2.57, 5.99, 36.95], [4.63, 8.44, 36.7], [7.06, 6.28, 35.88], [-0.62, 4.93, 35.87], [4.63, 4.36, 35.04], [2.57, 10.06, 34.8], [-6.41, 9.8, 34.2], [4.5, 7.34, 33.6], [-0.17, 3.01, 33.36], [-1.37, 6.02, 32.53], [2.47, 12.82, 32.52], [3.67, 9.81, 31.69], [-6.98, 11.4, 31.49], [5.15, 5.77, 30.88], [-1.31, 3.31, 30.22], [0.76, 13.94, 29.92], [3.17, 11.78, 29.21], [3.22, 7.69, 29.24], [0.86, 1.78, 28.51], [6.52, 4.87, 28.05], [-2.63, 4.4, 27.36], [0.49, 4.73, 27.12], [3.55, 5.47, 26.95], [2.43, 8.3, 26.18]], "largest_force_eV_per_A": 0.059}, "notes_on_the_results": {"warnings": ["The interface has rearranged, moving an atom of Sb in Th₃Sb₄ by 1.5 Å. The work includes that, and another search could end elsewhere."]}, "run_times": ["structure search with the learned potential PET-MAD and D3 (218 atoms): 532 s on 16 vCPUs (AMD EPYC).", "r²SCAN+rVV10 potentials and edges of a bulk crystal in our DFT code, 2 runs (2 to 14 atoms): 3 to 9 s each on 16 vCPUs (AMD EPYC).", "HSE06 band edges of a bulk crystal in our DFT code, 2 runs (2 to 14 atoms): 8 to 110 s each on 16 vCPUs (Intel Xeon).", "r²SCAN+rVV10 relaxation of a slab in our DFT code, 3 runs (98 to 218 atoms): 85 to 1,315 s each on 16 vCPUs (AMD EPYC, Intel Xeon).", "r²SCAN+rVV10 single point of a slab in our DFT code, 3 runs (98 to 218 atoms): 54 to 402 s each on 16 vCPUs (AMD EPYC, Intel Xeon)."]}